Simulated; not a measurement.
{"formula": "Y16Ru5In14", "space_group": "P2/m", "property": "orbital make-up of the electronic states", "method": {"name": "r²SCAN, with Löwdin's projections of the states", "program": "our DFT code", "known_error": "In our tests on 61 crystals, our DFT code and VASP agreed within 0.05 eV on a centre and 1 point on a share nine times in ten, but another choice of orbitals often changes a share by 10 to 60% of itself, and typically moves a centre by 0.1 eV, or by 0.3 for an early metal's d and 0.7 for a metal's p."}, "notes": ["Our DFT code projects the states on free atoms' orbitals, made orthogonal by Löwdin's method, and our own script averages over energy, so counts and shares are approximate.", "A shell's centre is the mean energy of the middle 80% of its filled states, over all its element's atoms, and its marks are the means around their 10% and 90% points. Its count includes its share of the bonds, so a formally empty shell has one too.", "Energies are from the Fermi level, and states are counted down to −12 eV, or −17 for Y 4d, In 5s and In 5p. A shell may have gaps between its marks, so its centre is a mean and needn't be a level. Weight in a distant band can pull a mark far out, and the centre too.", "Densities of states are of both spins, and are converged to about 5%, except beside narrow peaks and in dips. Those at the Fermi level are averaged over about 0.1 eV, so beside a steep edge they take in its tail.", "The rest of the states lies in shells that aren't named, such as most elements' outer s, or in no orbital, as between the atoms. Most metals' empty p shells aren't projected on, so their neighbours' counts and shares take in part of that weight.", "The d shell of Y is wide enough to take in part of the neighbours' states, so its weight in the filled states and at the Fermi level can be too high.", "These states are calculated without spin–orbit coupling, which would split In 5p."], "caution": "The crystal's structure or ground state is in some doubt; see the notes after the results.", "structure": {"cell": {"a": 13.048, "b": 3.578, "c": 19.187, "beta": 105.45}, "sites": [["Y", "2m", 0.0207, 0, 0.1293], ["Y", "2m", 0.0475, 0, 0.4192], ["Y", "2m", 0.1858, 0, 0.0155], ["Y", "2m", 0.218, 0, 0.7241], ["Y", "2m", 0.2283, 0, 0.3043], ["Y", "2m", 0.3503, 0, 0.5105], ["Y", "2m", 0.3895, 0, 0.9207], ["Y", "2m", 0.4651, 0, 0.2258], ["Ru", "1b", 0, 0.5, 0], ["Ru", "2n", 0.2135, 0.5, 0.4141], ["Ru", "2n", 0.3799, 0.5, 0.8062], ["In", "2n", 0.0109, 0.5, 0.2746], ["In", "2n", 0.161, 0.5, 0.5566], ["In", "2n", 0.1848, 0.5, 0.8607], ["In", "2n", 0.2406, 0.5, 0.1623], ["In", "2n", 0.373, 0.5, 0.6584], ["In", "2n", 0.4071, 0.5, 0.0767], ["In", "2n", 0.4289, 0.5, 0.3894]], "relaxed_in": "r²SCAN", "starting_structure": "a guess, made by putting other elements into another crystal's structure, and relaxing or resizing it with learned potentials"}, "values": {"filled_shells": {"Y 4d": {"electrons_per_atom": 2.0, "centre_eV": -1.9, "lower_mark_eV": -5.0, "upper_mark_eV": -0.4}, "Ru 4d": {"electrons_per_atom": 7.5, "centre_eV": -1.85, "lower_mark_eV": -2.8, "upper_mark_eV": -0.8}, "In 5s": {"electrons_per_atom": 1.1, "centre_eV": -5.74, "lower_mark_eV": -7.5, "upper_mark_eV": -2.7}, "In 5p": {"electrons_per_atom": 2.2, "centre_eV": -2.12, "lower_mark_eV": -5.3, "upper_mark_eV": -0.5}}, "states_at_the_fermi_level_per_eV_per_atom": 0.58, "mean_states_per_eV_per_atom_in_ranges_from_the_fermi_level": {"−1.5 to 0 eV": 0.74, "−0.3 to 0 eV": 0.58, "0 to 0.3 eV": 0.54, "0 to 1.5 eV": 0.52}, "shares_at_the_fermi_level_percent": {"Y 4d": 49, "In 5p": 29, "Ru 4d": 13, "In 5s": 2, "the rest": 7}, "states_at_the_fermi_level_per_eV_per_atom_of_its_element": {"Y 4d": 0.62, "Ru 4d": 0.51, "In 5s": 0.029, "In 5p": 0.42}}, "ground_state": {"method": "r²SCAN", "program": "our DFT code", "energy_above_hull_meV_per_atom": 0, "magnetic_order": "ferromagnetic", "kind_of_order_is_decided_in_this_method": false}, "notes_on_the_results": {"notes": ["Within 1.5 eV of the Fermi level the density of states, per eV and atom and averaged over about 0.1 eV, is highest (1.33) at the lower end of that range. Within 1.5 eV of the Fermi level it is lowest (0.40) at +0.75 eV.", "The remaining notes are on the crystal's structure and ground state.", "The magnetic order is undecided, since the lowest states are too close to rank with confidence. DFT often gives a metal weak moments that the real one lacks, so this one's may not be real."]}, "run_times": {"this_property": ["Our DFT code, r²SCAN single point with density of states (35 atoms, 90 k-points, 432-point k-mesh for the density of states, spin-polarised): 30 min on 16 vCPUs (Intel Xeon)."]}}